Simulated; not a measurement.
{"formula": "Ba2AuP3", "space_group": "P2_1/c", "property": "band gap", "method": {"name": "HSE06, without phonons or spin–orbit coupling, but for the values that name the coupling", "program": "dft"}, "notes": ["HSE06's band edges were sought on its k-mesh, at points where the ground state's bands lie at or near their edges, and where its own levels pointed to a narrower gap. So a place that symmetry doesn't fix is usually taken from those bands, and is only rough.", "The change that spin–orbit coupling makes to the gap is from HSE06 made self-consistent with it.", "Coordinates of k are in the reciprocal axes of the conventional cell."], "structure": {"cell": {"a": 6.516, "b": 7.207, "c": 13.066, "beta": 91.95}, "sites": [["Ba", "4e", 0.1238, 0.2342, 0.1706], ["Ba", "4e", 0.3363, 0.7416, 0.0598], ["Au", "4e", 0.3712, 0.5859, 0.3139], ["P", "4e", 0.1791, 0.1238, 0.9216], ["P", "4e", 0.1664, 0.073, 0.3982], ["P", "4e", 0.409, 0.5791, 0.8106]], "relaxed_in": "r²SCAN+rVV10", "starting_structure": "a guess, made by putting other elements into another crystal's structure, and relaxing or resizing it with learned potentials"}, "values": {"band_gap_eV": 0.88, "gap_type": "indirect", "valence_top_at": "Γ", "conduction_bottom_at": "near k = (0.5, 0.46, 0)", "least_direct_gap_eV": 0.97, "least_direct_gap_at": "near k = (0.5, 0.42, 0)", "band_gap_with_spin_orbit_eV": 0.88, "least_direct_gap_with_spin_orbit_eV": 0.96}, "ground_state": {"method": "r²SCAN+rVV10", "program": "dft", "energy_above_hull_meV_per_atom": 0, "band_gap_eV": 0.51, "band_gap_with_spin_orbit_eV": 0.52, "magnetic_order": "none"}, "notes_on_the_results": {"on_the_method": {"known_error": "In our tests on 27 semiconductors to which it gave under 1 eV, HSE06 missed the measured gap by 0.2 eV on average."}}, "run_times": {"this_property": ["HSE06 single point with band energies (24 atoms, 24 k-points, bands at 11 k-points): 38 s on 32 vCPUs (AMD EPYC).", "HSE06 single point with band energies (24 atoms, 8 k-points, bands at 2 k-points): 36 s on 16 vCPUs (AMD EPYC).", "HSE06+SOC single point with band energies (24 atoms, 8 k-points, bands at 2 k-points): 2.2 min on 32 vCPUs (AMD EPYC).", "Together these used 99 vCPU-minutes."]}}